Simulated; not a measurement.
{"material": "amorphous Y₄₃Si₃₇Mg₂₀ oxide", "family": "silicate, aluminate and oxynitride glasses", "design": {"Al": 0, "Mg": 20, "Sr": 0, "La": 0, "Y": 43, "Sc": 0, "Ta": 0, "Ti": 0, "nitrogen": 0}, "nominal_atomic_percent": {"Y": 16.63, "Si": 14.31, "Mg": 7.74, "O": 61.31}, "method": "One small cell of this glass, which a learned potential quenched from the melt. r²SCAN in the DFT code relaxed the atoms without spin, in a cell whose volume the potential had set, and HSE06 was run on the result. A gap lies between a cell's highest filled and lowest empty levels at Γ, so tail and defect states count. The formation energy is from the elements' crystals and O₂ and N₂ molecules, with no correction. The quench is many orders of magnitude faster than any real melt's, and the glass has no hydrogen or pores, so a deposited film may be denser or lighter. This composition may crystallise or unmix when it is really melted.", "check_against_measurements": "None of these values has been checked against measurements.", "atoms_in_the_cell": {"Mg": 6, "O": 49, "Si": 11, "Y": 14}, "shows_crystalline_order": false, "formation_energy_ev_per_atom": -3.353, "r2scan_gap_ev": 4.529, "hse06_gap_ev": 5.544, "relaxation": {"converged": true, "steps": 7, "energy_change_ev": -0.133, "largest_force_left_ev_per_angstrom": 0.026}, "structure_from_the_learned_potential": {"cubic_cell_side_angstrom": 10.145, "positions_angstrom": {"Mg": [[5.112, 1.123, 8.561], [8.287, 2.845, 8.111], [1.818, 6.322, 6.036], [4.661, 4.172, 6.228], [7.183, 4.625, 3.591], [2.627, 3.91, 3.663]], "O": [[8.774, 9.135, 7.031], [6.732, 5.86, 9.663], [9.042, 5.288, 3.359], [1.263, 9.351, 3.691], [6.742, 7.158, 7.536], [1.044, 6.046, 7.961], [7.175, 8.249, 0.819], [1.298, 5.225, 4.437], [2.803, 8.042, 6.031], [1.668, 9.512, 7.828], [6.843, 7.009, 3.097], [2.888, 4.981, 9.577], [8.113, 4.869, 7.55], [2.416, 7.644, 1.834], [1.278, 3.389, 8.626], [6.54, 9.899, 8.742], [5.616, 8.157, 5.164], [0.422, 6.159, 1.181], [6.855, 4.075, 1.698], [8.958, 8.556, 2.633], [5.104, 0.705, 4.947], [9.465, 1.386, 8.725], [4.72, 6.595, 0.905], [3.789, 0.453, 2.405], [3.348, 7.798, 8.769], [6.819, 2.792, 9.57], [0.738, 3.258, 2.98], [9.078, 3.915, 0.376], [9.297, 7.503, 9.347], [4.475, 9.622, 7.375], [6.504, 9.681, 3.005], [4.513, 2.605, 1.325], [3.639, 0.755, 9.801], [0.18, 7.426, 5.475], [8.105, 1.613, 1.548], [7.277, 2.754, 4.148], [9.491, 3.46, 5.278], [3.967, 2.99, 4.646], [7.701, 1.759, 6.518], [5.8, 5.368, 4.832], [9.303, 0.929, 4.539], [3.069, 4.984, 2.124], [2.858, 4.786, 6.759], [0.482, 9.72, 0.419], [1.875, 1.917, 1.11], [5.393, 4.756, 7.912], [2.572, 0.796, 5.529], [4.451, 2.25, 7.073], [4.181, 6.996, 3.491]], "Si": [[10.145, 4.287, 4.026], [2.076, 4.744, 8.172], [7.764, 3.01, 0.77], [5.647, 6.858, 4.264], [3.57, 6.53, 2.012], [6.746, 5.586, 8.039], [3.115, 8.772, 7.467], [3.946, 1.661, 5.648], [3.442, 1.388, 1.141], [7.347, 8.484, 2.42], [8.427, 2.176, 5.142]], "Y": [[9.146, 6.934, 7.251], [5.533, 7.963, 9.405], [8.608, 9.658, 9.348], [5.009, 4.444, 0.102], [0.502, 9.66, 5.773], [1.336, 7.699, 9.917], [3.557, 9.257, 4.143], [5.875, 1.565, 2.948], [6.625, 9.646, 6.449], [1.176, 4.126, 0.802], [8.417, 6.124, 0.869], [0.062, 0.594, 2.396], [0.52, 7.279, 3.231], [1.375, 1.2, 9.092]]}}, "structure_relaxed_by_dft": {"cubic_cell_side_angstrom": 10.145, "positions_angstrom": {"Mg": [[5.043, 1.078, 8.496], [8.29, 2.865, 8.069], [1.776, 6.329, 6.049], [4.631, 4.186, 6.264], [7.167, 4.62, 3.603], [2.609, 3.89, 3.665]], "O": [[8.751, 9.128, 7.022], [6.753, 5.897, 9.689], [9.034, 5.256, 3.362], [1.216, 9.364, 3.65], [6.73, 7.159, 7.539], [1.028, 6.065, 7.985], [6.973, 8.475, 0.853], [1.285, 5.219, 4.421], [2.737, 8.061, 6.018], [1.647, 9.53, 7.818], [6.717, 6.996, 3.075], [2.912, 4.982, 9.578], [8.094, 4.888, 7.568], [2.412, 7.636, 1.833], [1.286, 3.408, 8.646], [6.517, 9.928, 8.665], [5.531, 8.156, 5.152], [0.48, 6.131, 1.149], [6.857, 4.055, 1.716], [8.924, 8.12, 2.408], [5.11, 0.713, 4.907], [9.45, 1.411, 8.714], [4.713, 6.587, 0.928], [3.939, 0.331, 2.337], [3.304, 7.795, 8.756], [6.874, 2.854, 9.556], [0.711, 3.212, 3.008], [9.116, 3.941, 0.429], [9.264, 7.562, 9.399], [4.443, 9.602, 7.344], [6.892, 9.713, 3.261], [4.588, 2.541, 1.302], [3.627, 0.72, 9.781], [0.154, 7.44, 5.475], [8.125, 1.616, 1.501], [7.318, 2.742, 4.117], [9.499, 3.471, 5.315], [3.969, 3.029, 4.653], [7.717, 1.748, 6.495], [5.804, 5.365, 4.878], [9.355, 0.965, 4.521], [3.046, 4.956, 2.113], [2.836, 4.808, 6.767], [0.479, 9.794, 0.443], [1.953, 1.886, 1.179], [5.377, 4.772, 7.95], [2.587, 0.811, 5.446], [4.425, 2.238, 7.039], [4.087, 6.926, 3.538]], "Si": [[10.134, 4.274, 4.039], [2.071, 4.77, 8.189], [7.791, 3.041, 0.761], [5.573, 6.839, 4.28], [3.546, 6.507, 2.014], [6.734, 5.6, 8.068], [3.081, 8.762, 7.459], [3.955, 1.678, 5.594], [3.517, 1.331, 1.131], [7.331, 8.441, 2.434], [8.449, 2.179, 5.134]], "Y": [[9.121, 6.954, 7.29], [5.491, 7.997, 9.383], [8.553, 9.729, 9.402], [5.051, 4.452, 0.127], [0.477, 9.653, 5.776], [1.313, 7.736, 9.936], [3.551, 9.263, 4.178], [6.0, 1.496, 2.898], [6.642, 9.636, 6.411], [1.215, 4.128, 0.789], [8.478, 6.166, 0.907], [0.181, 0.772, 2.407], [0.548, 7.249, 3.251], [1.355, 1.194, 9.102]]}}, "run_times": ["a learned potential's quench at 7 K/ps in LAMMPS, 4 melts to a run, 4 runs (398 atoms): 2,809 to 4,718 s each on 4 vCPUs (AMD EPYC, Intel Xeon).", "a learned potential's quench of 6 small cells in LAMMPS (83 atoms): 257 s on 4 vCPUs (AMD EPYC).", "r²SCAN relaxation, 6 runs (78 to 83 atoms): 19 to 71 s each on 16 vCPUs (AMD EPYC).", "r²SCAN single point, 6 runs (78 to 83 atoms): 5 to 14 s each on 16 vCPUs (AMD EPYC, Intel Xeon).", "HSE06 single point, 6 runs (78 to 83 atoms): 12 to 22 s each on 16 vCPUs (AMD EPYC, Intel Xeon)."]}